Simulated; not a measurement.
{"series": "Rh clusters on Si(111), with one H on each top Si atom", "what_changes": "the number of atoms", "about": "These values are gathered from the members' own records, and the series may have further members that aren't given here. A pair of members is compared in the methods that have both. The methods disagree on it if two put it in opposite orders, each by more than any stated margin, and it's otherwise too close to tell if one is within that margin. Signs are counted likewise. A percentage is null where the mean size is within the margin. Agreement between methods doesn't show that they're right.", "quantities": [{"quantity": "energy per atom over the bulk metal, in eV", "methods_and_checks": ["Slab DFT in our DFT code, on the lowest flat and heaped clusters that a search with learned potentials and DFT found. Each semilocal method relaxed those, and any hybrid's or VASP's values are single points. A positive binding is a gain. One that breaks or much stretches a bond of the slab counts as reacted, and is used only where no other was found, or where most clusters react. A cluster is heaped if an atom sits on top of others, or stands over 1.2 Å above one and clearly further from the slab, so an upright one counts. Any other is called flat, and can be tilted, puckered or even three-dimensional. Either may be a saddle. This method missed our own marks against measurements. In r²SCAN+rVV10, dimers' binding on metals had a median error of 47% (0.09 eV; always guessing the measured median gives 34%), too strong in 6 of 14, with the right sign in 10 of 11 changes over 0.1 eV. Lone atoms' binding, nearly all on metals, had a median error of 26% (0.53 eV; always guessing the measured median gives 15%), too strong in 21 of 26, with the right sign in 48 of 62 changes over 0.1 eV. Whether the flat cluster of six is the lower gave the observed wetting in 50 of 59 pairs, and wrongly said 'wets' in 9 and 'does not wet' in 0, while guessing that metals alone are wetted gets 50. No nitride, silica or passivated face was among these. The search can miss a form's lowest cluster, and the slab, its mesh or a sheet's cell can be too small. A search of twice the effort from another seed, on 25 random pairs whose surface mostly stays intact, ended over 0.1 eV lower for 8 of 129 structures and as much higher for 1 (by at most 1.2 eV, or 11% of that one's binding against free atoms). It found 6 forms that the first hadn't, and missed 3. With a denser mesh (and a metal one layer thicker) or a wider sheet, the binding per atom of 12 clusters of four against free atoms moved by at most 0.09 eV (2%). Heaped less flat moved by at most 0.11 eV (10% of its mean size), but for one case whose new search missed the lowest heap, by 2.0 eV."], "members": [{"member": "2 atoms", "note": "The cluster that the energies use lies wholly beneath the slab's top layer, so they say nothing of how the metal binds to this surface or wets it. The surface reacts, and a lower structure may well have been missed.", "r²SCAN+rVV10": 0.82, "PBEsol": 0.42, "rev-vdW-DF2": 0.92}, {"member": "3 atoms", "note": "The cluster that the energies use lies wholly beneath the slab's top layer, so they say nothing of how the metal binds to this surface or wets it. The surface reacts, and a lower structure may well have been missed.", "r²SCAN+rVV10": 0.53, "PBEsol": 0.2, "rev-vdW-DF2": 0.59}], "agreement": {"margin": 0.04, "all methods": {"on_each_member's_sign": {"agree": 2, "disagree": 0}, "on_each_pair's_order": {"agree": 1, "disagree": 0}}, "PBEsol against r²SCAN+rVV10": {"on_each_member's_sign": {"agree": 2, "disagree": 0}, "on_each_pair's_order": {"agree": 1, "disagree": 0}, "mean_difference": -0.365, "mean_absolute_difference_as_percent_of_the_mean_size": 54.1, "mean_absolute_difference_in_changes_between_members_as_percent_of_their_mean_size": 24.1}, "rev-vdW-DF2 against r²SCAN+rVV10": {"on_each_member's_sign": {"agree": 2, "disagree": 0}, "on_each_pair's_order": {"agree": 1, "disagree": 0}, "mean_difference": 0.08, "mean_absolute_difference_as_percent_of_the_mean_size": 11.9, "mean_absolute_difference_in_changes_between_members_as_percent_of_their_mean_size": 13.8}}}]}